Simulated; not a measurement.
{"material": "P-4m2 CdZnTe₂(100) [zincblende (110)] on Pnnm OsSb₂(110)", "family": "junctions of semiconductors and insulators", "design": {"substrate": "OsSb2", "film": "CdZnTe2", "fit": 1}, "method": "One abrupt interface between two stoichiometric slabs in vacuum, at 0 K, with the film strained to the substrate. Indices are on the axes of each space group's standard setting. Each crystal was relaxed beforehand in r²SCAN+rVV10 in VASP. The learned potential PET-MAD ranked its faces and endings, and with D3 chose the arrangement, and but for magnetic metals and some other magnets set the film's thinning and inner displacements and each slab's far face, which DFT holds as they are. r²SCAN+rVV10 in our DFT code (PAW, 480 eV, dipole correction) relaxed up to 6 Å on each side of the interface, and the same atoms of each slab alone, for up to three pairs of endings. The values are those of the pair with the highest work of separation less the cost of its two cuts, which is the potential's less what the bare slabs gain in DFT. Band edges are those of the unstrained bulk crystals in HSE06, plus any spin–orbit shift from r²SCAN in VASP, lined up by the atoms' potentials in each slab's middle, and followed to the interface along any field there.", "check_against_measurements": {"summary": "The valence offsets were compared with published measurements on 103 pairs, whatever face was measured, and the conduction offsets on 40, many of them derived from measured gaps. They were 0.91 and 0.93 eV off (root mean square). Half of the valence offsets were within 0.38 eV, but 19 missed by over 1 eV, and the worst by 3.9 eV. Sorted afterwards, those with a face that is said to be made neutral by a partly filled plane, or with a warning of a field, did no better than predicting no change, and those with a gap of over 6 eV were about 1.2 eV off. The work and the dipole are unchecked. About a fifth of the library was added after this comparison: most of its magnets, ordered alloys and semimetals, every crystal of over 24 atoms, and those with Pr, Nd or a noble gas.", "properties": {"valence offset": {"bar": "missed, with a mean error in a change of 0.92 eV, against a bar of 0.35 and 1.76 for predicting no change", "least_change_taken_as_resolved": "0.95 eV"}, "conduction offset": {"bar": "missed, with a mean error in a change of 0.70 eV, against a bar of 0.35 and 1.42 for predicting no change", "least_change_taken_as_resolved": "0.95 eV"}}}, "warnings": ["CdZnTe₂ is a small ordered cell, which stands for a crystal whose mixed atoms are usually disordered. Its gap and band edges may differ from a random one's by a few tenths of an eV.", "Nothing tests whether the two crystals would react, or whether this interface could be grown. Other faces, endings or oxygen contents can give very different values."], "caution": "Some of these results are doubtful; see the notes after them.", "substrate": {"formula": "OsSb2", "space_group": "Pnnm", "lattice_lengths_A": [5.95, 6.703, 3.226], "face": "(110)", "cells_in_the_ending": 1, "outer_planes_before_relaxing": "Sb, Sb at 1.3 Å, Os₂ at 2.0 Å, Sb at 2.8 Å", "hse06_gap_eV": 0.88, "r2scan_rvv10_gap_without_spin_orbit_coupling_eV": 0.51, "spin_orbit_coupling_included": true, "bare_ionisation_energy_eV": 5.17, "bare_electron_affinity_eV": 4.28}, "film": {"formula": "CdZnTe2", "space_group": "P-4m2", "lattice_lengths_A": [4.431, 4.431, 6.381], "face": "(100)", "cells_in_the_ending": 1, "outer_planes_before_relaxing": "CdTe, ZnTe at 2.2 Å", "note": "The lattice lengths are the unstrained crystal's, and the bare levels the strained film's.", "hse06_gap_eV": 1.53, "r2scan_rvv10_gap_without_spin_orbit_coupling_eV": 1.36, "spin_orbit_coupling_included": true, "bare_ionisation_energy_eV": 5.32, "bare_electron_affinity_eV": 3.79}, "fit": "2 cells of CdZnTe₂(100) on 2 of OsSb₂(110), with [001] along [001], in 57.8 Å² and 100 atoms; the film is strained by +1.1% and +1.1% in the plane and −0.8% along its normal", "values": {"valence_offset_eV": 0.27, "conduction_offset_eV": 0.92, "work_of_separation_J_per_m2": 0.5, "shortest_distance_across_A": 2.94, "interface_dipole_eV": 0.42, "alignment": "staggered (type II), with the lower conduction edge in OsSb₂ and the higher valence edge in CdZnTe₂"}, "standard_errors": {"valence_offset_eV": 0.13, "conduction_offset_eV": 0.13, "interface_dipole_eV": 0.08, "shortest_distance_across_A": 0.14}, "definitions": {"valence_offset_eV": "The film's valence edge less the substrate's.", "conduction_offset_eV": "The film's conduction edge less the substrate's.", "work_of_separation_J_per_m2": "The energy to part the interface into two relaxed slabs, with the film still strained.", "shortest_distance_across_A": "The shortest distance between an atom of the substrate and one of the film.", "interface_dipole_eV": "How far joining raises the film's levels against the substrate's, from where a common vacuum level puts them.", "standard_errors": "Rough allowances for tied endings, a field in a slab, charge in r²SCAN's bands or a semimetal's gap on the k-mesh. They aren't statistical, and leave out the method's own error."}, "search": ["the learned potential PET-MAD, with D3's dispersion, relaxed 32 placings of 2 pairs of endings, and has a work of separation of 0.50 J/m² for this one", "OsSb₂ ends, before relaxing and in one cell of its face, in Sb, Sb at 1.3 Å, Os₂ at 2.0 Å, Sb at 2.8 Å", "CdZnTe₂ ends, before relaxing and in one cell of its face, in CdTe, ZnTe at 2.2 Å", "CdZnTe₂'s indices are on its ordered cell's axes, and its (100) is the (110) face of its parent zincblende"], "other_endings": ["in the same DFT with CdZnTe₂ ending in ZnTe, CdTe at 2.2 Å, which ranks 0.01 J/m² behind: valence offset +0.01 eV, conduction offset +0.65 eV, dipole +0.26 eV and work of separation 0.49 J/m² (its joined cell's furthest atom, of Sb, moved 1.13 Å; less sure, for next to no gap in the joined cell and states deep in a bare slab's gap)", "another pair of endings ties with the first, in this ranking or in the potential's alone, so its values could have come first"], "bonding": "shortest distance across 2.94 Å (Cd–Sb, the film's atom first); contacts within 1.17 times their covalent radii and 0.7 Å of both atoms' shortest: Cd–Sb 3.5 per nm² at 2.94–2.95 Å, Te–Sb 1.7 per nm² at 2.97 Å", "structure": {"cell_A": [[6.451, 0.0, 0.0], [0.0, 8.963, 0.0], [0.0, 0.0, 57.6]], "symbols": "Sb Sb Os Os Sb Sb Sb Sb Os Os Sb Sb Sb Sb Os Os Sb Sb Sb Sb Os Os Sb Sb Sb Sb Os Os Sb Sb Sb Sb Os Os Sb Sb Sb Sb Os Os Sb Sb Sb Sb Os Os Sb Sb Sb Sb Os Os Sb Sb Sb Sb Os Os Sb Sb Zn Te Cd Te Zn Te Cd Te Zn Te Cd Te Zn Te Cd Te Zn Te Cd Te Zn Te Cd Te Zn Te Cd Te Zn Te Cd Te Zn Te Cd Te Zn Te Cd Te", "substrate_atoms": 60, "positions_from_the_learned_potential_A": [[6.45, 3.89, 7.09], [1.61, 8.83, 8.04], [6.45, 6.88, 8.82], [1.61, 2.43, 8.72], [1.61, 4.96, 9.64], [6.45, 1.86, 10.78], [6.45, 7.96, 11.19], [1.61, 4.85, 12.46], [0.0, 2.89, 13.25], [1.61, 7.37, 13.25], [1.61, 0.92, 14.04], [0.0, 6.82, 15.3], [0.0, 3.97, 15.65], [1.61, 0.9, 16.91], [0.0, 7.9, 17.7], [1.61, 3.42, 17.7], [1.61, 5.93, 18.49], [0.0, 2.87, 19.75], [0.0, 0.02, 20.1], [1.61, 5.92, 21.36], [0.0, 3.95, 22.15], [1.61, 8.43, 22.15], [1.61, 1.98, 22.94], [6.44, 7.82, 24.2], [6.44, 4.97, 24.61], [1.54, 1.86, 25.76], [6.43, 8.83, 26.57], [1.63, 4.4, 26.62], [1.63, 6.96, 27.3], [0.02, 3.6, 28.6], [3.22, 3.89, 7.09], [4.84, 8.83, 8.04], [3.22, 6.88, 8.82], [4.83, 2.43, 8.72], [4.84, 4.96, 9.64], [3.23, 1.86, 10.78], [3.22, 7.96, 11.19], [4.84, 4.85, 12.46], [3.23, 2.89, 13.25], [4.84, 7.37, 13.25], [4.84, 0.92, 14.04], [3.23, 6.82, 15.3], [3.23, 3.97, 15.65], [4.84, 0.9, 16.91], [3.23, 7.9, 17.7], [4.84, 3.42, 17.7], [4.84, 5.93, 18.49], [3.23, 2.87, 19.75], [3.23, 0.02, 20.1], [4.84, 5.92, 21.36], [3.23, 3.95, 22.15], [4.84, 8.43, 22.15], [4.84, 1.98, 22.94], [3.24, 7.87, 24.22], [3.25, 5.01, 24.6], [4.92, 1.9, 25.75], [3.24, 0.05, 26.56], [4.83, 4.42, 26.67], [4.77, 6.97, 27.62], [3.24, 2.81, 28.13], [5.73, 0.56, 49.73], [4.61, 7.29, 50.51], [3.0, 7.28, 48.2], [1.26, 0.56, 48.04], [6.15, 0.55, 45.91], [4.69, 7.27, 45.9], [2.92, 7.27, 43.71], [1.19, 0.55, 43.71], [6.15, 0.55, 41.51], [4.69, 7.27, 41.51], [2.92, 7.27, 39.31], [1.19, 0.55, 39.31], [6.15, 0.55, 37.11], [4.69, 7.27, 37.11], [2.92, 7.29, 34.91], [1.2, 0.56, 34.92], [6.24, 0.45, 32.68], [4.62, 7.29, 32.66], [3.18, 7.43, 30.2], [1.15, 0.46, 30.45], [5.73, 5.05, 49.73], [4.61, 2.8, 50.51], [3.0, 2.8, 48.2], [1.26, 5.04, 48.04], [6.15, 5.03, 45.91], [4.69, 2.79, 45.9], [2.92, 2.79, 43.71], [1.19, 5.03, 43.71], [6.15, 5.03, 41.51], [4.69, 2.79, 41.51], [2.92, 2.79, 39.31], [1.19, 5.03, 39.31], [6.15, 5.03, 37.11], [4.69, 2.79, 37.11], [2.95, 2.78, 34.9], [1.22, 5.03, 34.95], [6.1, 5.09, 32.82], [4.79, 2.76, 32.73], [2.63, 2.76, 30.99], [1.24, 5.23, 30.74]], "relaxed_positions_A": [[6.45, 3.89, 7.09], [1.61, 8.83, 8.04], [6.45, 6.88, 8.82], [1.61, 2.43, 8.72], [1.61, 4.96, 9.64], [6.45, 1.86, 10.78], [6.45, 7.96, 11.19], [1.61, 4.85, 12.46], [0.0, 2.89, 13.25], [1.61, 7.37, 13.25], [1.61, 0.92, 14.04], [0.0, 6.82, 15.3], [0.0, 3.97, 15.65], [1.61, 0.9, 16.91], [0.0, 7.9, 17.7], [1.61, 3.42, 17.7], [1.61, 5.93, 18.49], [0.0, 2.87, 19.75], [0.0, 0.02, 20.1], [1.61, 5.92, 21.36], [0.0, 3.95, 22.15], [1.61, 8.43, 22.15], [1.61, 1.98, 22.94], [6.43, 7.82, 24.2], [6.43, 4.97, 24.6], [1.54, 1.9, 25.78], [6.42, 8.85, 26.54], [1.6, 4.42, 26.62], [1.65, 6.96, 27.24], [0.0, 3.67, 28.63], [3.22, 3.89, 7.09], [4.84, 8.83, 8.04], [3.22, 6.88, 8.82], [4.83, 2.43, 8.72], [4.84, 4.96, 9.64], [3.23, 1.86, 10.78], [3.22, 7.96, 11.19], [4.84, 4.85, 12.46], [3.23, 2.89, 13.25], [4.84, 7.37, 13.25], [4.84, 0.92, 14.04], [3.23, 6.82, 15.3], [3.23, 3.97, 15.65], [4.84, 0.9, 16.91], [3.23, 7.9, 17.7], [4.84, 3.42, 17.7], [4.84, 5.93, 18.49], [3.23, 2.87, 19.75], [3.23, 0.02, 20.1], [4.84, 5.92, 21.36], [3.23, 3.95, 22.15], [4.84, 8.43, 22.15], [4.84, 1.98, 22.94], [3.23, 7.86, 24.21], [3.24, 5.0, 24.58], [4.88, 1.91, 25.77], [3.19, 0.04, 26.54], [4.85, 4.46, 26.66], [4.78, 7.0, 27.67], [3.25, 2.89, 28.16], [5.77, 0.58, 49.77], [4.66, 7.3, 50.54], [3.04, 7.3, 48.23], [1.3, 0.57, 48.08], [6.19, 0.56, 45.94], [4.73, 7.29, 45.94], [2.96, 7.28, 43.74], [1.23, 0.56, 43.74], [6.19, 0.56, 41.54], [4.73, 7.29, 41.54], [2.96, 7.28, 39.34], [1.23, 0.56, 39.34], [6.19, 0.56, 37.14], [4.73, 7.29, 37.14], [2.94, 7.3, 34.95], [1.26, 0.59, 34.97], [6.31, 0.46, 32.73], [4.69, 7.3, 32.73], [3.39, 7.54, 30.22], [1.19, 0.43, 30.48], [5.77, 5.06, 49.77], [4.66, 2.82, 50.54], [3.04, 2.82, 48.23], [1.3, 5.06, 48.08], [6.19, 5.05, 45.94], [4.73, 2.81, 45.94], [2.96, 2.8, 43.74], [1.23, 5.04, 43.74], [6.19, 5.05, 41.54], [4.73, 2.81, 41.54], [2.96, 2.8, 39.34], [1.23, 5.04, 39.34], [6.19, 5.05, 37.14], [4.73, 2.81, 37.14], [3.03, 2.8, 34.9], [1.26, 5.03, 34.98], [6.17, 5.11, 32.83], [4.83, 2.78, 32.7], [2.6, 2.77, 31.02], [1.32, 5.31, 30.73]], "largest_force_eV_per_A": 0.054}, "notes_on_the_results": {"known_limit": "Under CdZnTe₂(100), the ordered cell's planes have unlike shares of its two mixed elements, where a random alloy's are alike. So the bare levels and the values there belong to that ordering and ending, and needn't be the alloy's.", "warnings": ["Alone, the slab of OsSb₂ has states deep in its gap, as a face that isn't fully reconstructed does. Its bare levels, the dipole and the work may therefore be far from a real surface's.", "The joined cell has next to no gap in r²SCAN, so the offsets depend on how the states there are filled."]}, "run_times": ["structure search with the learned potential PET-MAD and D3 (100 atoms): 183 s on 16 vCPUs (AMD EPYC).", "r²SCAN+rVV10 potentials and edges of a bulk crystal in our DFT code, 2 runs (4 to 6 atoms): 4 to 5 s each on 16 vCPUs (AMD EPYC).", "HSE06 band edges of a bulk crystal in our DFT code, 2 runs (4 to 6 atoms): 8 to 11 s each on 16 vCPUs (AMD EPYC).", "r²SCAN+rVV10 relaxation of a slab in our DFT code, 5 runs (40 to 100 atoms): 51 to 423 s each on 16 vCPUs (AMD EPYC, Intel Xeon).", "r²SCAN+rVV10 single point of a slab in our DFT code, 5 runs (40 to 100 atoms): 42 to 433 s each on 16 vCPUs (AMD EPYC, Intel Xeon)."]}